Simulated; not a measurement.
{"material": "amorphous Si₆₆Ta₂₄Sc₁₀ oxide", "family": "silicate, aluminate and oxynitride glasses", "design": {"Al": 0, "Mg": 0, "Sr": 0, "La": 0, "Y": 0, "Sc": 10, "Ta": 24, "Ti": 0, "nitrogen": 0}, "nominal_atomic_percent": {"Si": 21.5, "Ta": 7.82, "Sc": 3.26, "O": 67.43}, "method": "One small cell of this glass, which a learned potential quenched from the melt. r²SCAN in the DFT code relaxed the atoms without spin, in a cell whose volume the potential had set, and HSE06 was run on the result. A gap lies between a cell's highest filled and lowest empty levels at Γ, so tail and defect states count. The formation energy is from the elements' crystals and O₂ and N₂ molecules, with no correction. The quench is many orders of magnitude faster than any real melt's, and the glass has no hydrogen or pores, so a deposited film may be denser or lighter. This composition may crystallise or unmix when it is really melted.", "check_against_measurements": "None of these values has been checked against measurements.", "atoms_in_the_cell": {"O": 55, "Sc": 4, "Si": 17, "Ta": 6}, "shows_crystalline_order": false, "formation_energy_ev_per_atom": -3.016, "r2scan_gap_ev": 3.672, "hse06_gap_ev": 4.809, "relaxation": {"converged": true, "steps": 7, "energy_change_ev": -0.159, "largest_force_left_ev_per_angstrom": 0.058}, "structure_from_the_learned_potential": {"cubic_cell_side_angstrom": 10.793, "positions_angstrom": {"O": [[10.236, 7.546, 6.171], [9.408, 3.861, 1.318], [2.032, 4.639, 8.906], [4.59, 0.652, 7.739], [2.596, 10.272, 9.117], [0.84, 0.837, 0.607], [0.377, 9.075, 10.508], [8.735, 6.238, 9.018], [4.776, 3.475, 3.126], [1.927, 8.939, 6.844], [8.87, 6.74, 3.896], [10.761, 5.652, 10.725], [1.249, 3.669, 1.013], [2.941, 6.851, 2.563], [4.469, 8.309, 0.989], [5.503, 10.246, 2.591], [10.01, 1.264, 5.705], [4.468, 1.72, 5.141], [8.425, 9.502, 3.598], [4.039, 9.963, 5.618], [6.7, 5.094, 3.791], [2.419, 2.871, 4.034], [10.379, 9.909, 2.139], [6.415, 0.146, 5.784], [7.627, 7.791, 6.542], [8.3, 1.697, 2.519], [8.03, 3.739, 8.58], [2.269, 9.719, 1.534], [8.931, 9.97, 6.587], [9.822, 8.479, 8.452], [1.712, 0.359, 5.35], [6.817, 3.713, 1.531], [10.314, 3.203, 9.731], [0.414, 7.561, 2.72], [5.305, 5.928, 6.088], [4.191, 4.01, 7.601], [8.911, 1.382, 8.221], [3.547, 1.217, 2.487], [0.305, 1.697, 3.415], [5.114, 5.727, 1.683], [2.206, 8.716, 4.257], [3.743, 6.518, 8.231], [3.093, 2.174, 9.199], [1.366, 6.168, 4.633], [9.06, 7.683, 0.839], [8.107, 2.098, 10.663], [10.734, 3.831, 5.335], [1.909, 2.751, 6.92], [3.102, 6.284, 10.78], [6.249, 5.583, 8.416], [8.157, 5.314, 6.465], [1.277, 7.238, 9.053], [0.229, 0.018, 7.899], [6.177, 7.788, 4.213], [4.496, 0.306, 10.53]], "Sc": [[6.486, 9.704, 4.244], [9.501, 0.572, 3.538], [10.328, 5.804, 5.205], [1.618, 2.052, 1.967]], "Si": [[8.15, 2.801, 1.361], [2.529, 6.157, 9.271], [2.422, 9.724, 5.48], [3.932, 6.783, 1.301], [10.676, 4.054, 0.299], [9.096, 8.379, 6.91], [3.91, 2.277, 3.728], [3.718, 0.681, 9.119], [0.757, 10.085, 0.986], [4.895, 0.479, 6.138], [4.852, 5.502, 7.584], [1.795, 7.287, 3.594], [7.811, 5.242, 8.081], [2.772, 3.385, 8.14], [5.845, 4.534, 2.526], [9.677, 0.509, 7.11], [8.862, 2.58, 9.305]], "Ta": [[9.42, 8.104, 2.667], [10.028, 7.211, 10.029], [0.968, 2.295, 5.27], [1.124, 9.285, 8.495], [6.91, 6.408, 5.179], [4.138, 10.174, 1.374]]}}, "structure_relaxed_by_dft": {"cubic_cell_side_angstrom": 10.793, "positions_angstrom": {"O": [[10.231, 7.593, 6.071], [9.451, 3.812, 1.333], [2.07, 4.637, 8.921], [4.577, 0.636, 7.731], [2.594, 10.272, 9.135], [0.822, 0.836, 0.658], [0.382, 9.069, 10.529], [8.767, 6.243, 9.021], [4.792, 3.402, 3.095], [1.921, 8.947, 6.856], [8.799, 6.738, 3.871], [10.737, 5.665, 10.749], [1.286, 3.69, 0.979], [2.905, 6.826, 2.582], [4.465, 8.306, 1.05], [5.473, 10.254, 2.65], [10.031, 1.313, 5.739], [4.445, 1.675, 5.129], [8.414, 9.485, 3.591], [4.045, 9.922, 5.616], [6.655, 5.077, 3.796], [2.417, 2.866, 3.994], [10.393, 9.882, 2.175], [6.402, 0.113, 5.771], [7.631, 7.864, 6.427], [8.287, 1.68, 2.491], [8.046, 3.749, 8.552], [2.269, 9.704, 1.549], [8.969, 9.994, 6.596], [9.841, 8.465, 8.42], [1.733, 0.372, 5.351], [6.837, 3.736, 1.52], [10.316, 3.219, 9.727], [0.368, 7.505, 2.783], [5.338, 5.946, 6.114], [4.222, 4.02, 7.615], [8.934, 1.379, 8.239], [3.513, 1.176, 2.469], [0.262, 1.721, 3.419], [5.077, 5.698, 1.698], [2.175, 8.717, 4.261], [3.768, 6.514, 8.258], [3.094, 2.168, 9.191], [1.388, 6.154, 4.686], [9.043, 7.692, 0.822], [8.104, 2.123, 10.65], [10.764, 3.866, 5.288], [1.926, 2.791, 6.903], [3.1, 6.304, 10.789], [6.279, 5.595, 8.435], [8.188, 5.378, 6.474], [1.27, 7.223, 9.046], [0.261, 0.033, 7.909], [6.085, 7.746, 4.182], [4.496, 0.3, 10.542]], "Sc": [[6.479, 9.643, 4.269], [9.483, 0.587, 3.517], [10.309, 5.836, 5.166], [1.599, 2.086, 1.989]], "Si": [[8.154, 2.809, 1.347], [2.543, 6.159, 9.281], [2.423, 9.733, 5.484], [3.912, 6.778, 1.329], [10.694, 4.046, 0.298], [9.101, 8.395, 6.854], [3.897, 2.226, 3.715], [3.73, 0.678, 9.123], [0.762, 10.08, 1.013], [4.889, 0.448, 6.129], [4.884, 5.512, 7.606], [1.781, 7.274, 3.637], [7.83, 5.256, 8.067], [2.799, 3.389, 8.13], [5.831, 4.504, 2.524], [9.703, 0.529, 7.116], [8.869, 2.594, 9.3]], "Ta": [[9.403, 8.101, 2.666], [10.038, 7.222, 10.025], [0.964, 2.332, 5.249], [1.132, 9.296, 8.495], [6.902, 6.42, 5.138], [4.131, 10.18, 1.407]]}}, "run_times": ["a learned potential's quench at 7 K/ps in LAMMPS, 4 melts to a run, 4 runs (399 atoms): 3,408 to 3,678 s each on 4 vCPUs (AMD EPYC).", "a learned potential's quench of 6 small cells in LAMMPS (77 atoms): 244 s on 4 vCPUs (AMD EPYC).", "r²SCAN relaxation, 6 runs (77 to 83 atoms): 47 to 82 s each on 16 vCPUs (AMD EPYC, Intel Xeon).", "r²SCAN single point, 6 runs (77 to 83 atoms): 6 to 19 s each on 16 vCPUs (AMD EPYC, Intel Xeon).", "HSE06 single point, 6 runs (77 to 83 atoms): 16 to 21 s each on 16 vCPUs (AMD EPYC)."]}